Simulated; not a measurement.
{"series": "Thermal ALD on Co(0001) from Co(Me-amd)2", "what_changes": "the co-reactant", "about": "These values are gathered from the members' own records, and the series may have further members that aren't given here. A pair of members is compared in the methods that have both. The methods disagree on it if two put it in opposite orders, each by more than any stated margin, and it's otherwise too close to tell if one is within that margin. Signs are counted likewise. A percentage is null where the mean size is within the margin. Agreement between methods doesn't show that they're right.", "quantities": [{"quantity": "the lowest temperature at which the film grows, limited or not, in K", "methods_and_checks": ["Our own mean-field simulations of thermal ALD on one face of the film, every 25 °C from 50 to 650 °C, with rate constants from plane-wave DFT: rev-vdW-DF2's structures and vibrations, and each functional's single points. Doses are 10 Pa of the precursor for 2 s and 100 Pa of each co-reactant for 10 s. optB88-vdW is close kin to rev-vdW-DF2, and RPBE has no dispersion, which can give a molecule a false barrier to landing. The model has only the film's own surface and buries free carbon only where a quantity says so, so it can miss the decomposition that ends a real window. It assumes that by-products never return, so that an uphill cycle can run, that a dose of Si or B limits itself, and that just one layer of a compound film can react in a cycle, and mixes freely. It also assumes that H and a co-reactant's own species don't crowd the precursor's, though in DFT's layers they do. Many windows rest on that, so a note gives rev-vdW-DF2's value with shared crowding where it differs. Each cycle has its own list of steps, whose choice can change a carbon-bearing precursor's growth hundreds of times, and decide whether there is any. A full layer can jam, since a step's products need their whole size in it, which can give a false lack of growth. Growth can be very sensitive to those sizes: making one residue 7% smaller cut one cycle's a hundredfold, and giving fragments that differ only in H their own sizes, in place of one, moved some onsets by over 200 K, in several functionals alike. Growth counts as the film's where it's near its composition, the precursor doesn't go on depositing with its residues, and no one foreign solid stays favoured, with over one atom a nm² of its foreign elements on the face, through all the doses (in unlimited growth, the precursor's) of the last cycle, or of most of the last ones where they swing. One usually is after some dose, so a real film may be impure. Growth doesn't count as self-limited where a longer dose of the precursor, or of a co-reactant with Al or Zn, was found to raise the deposit steeply, to several layers. All four functionals put every checked deposition from a halide, a carbonyl or RuO4 too far uphill, by about half of its enthalpy's mean size, so a lack of growth, or etching, may be false even where they agree. This model missed our pass mark against published processes (70% of each outcome right, and temperatures within 50 K, better than guessing their median and 75% in order). So did an earlier version, whose cases guided its changes. It ran at its own doses, on flat faces, and is fitted to no case, but wasn't built blind to any. Growth counted, self-limited or not, at any temperature that the paper tried, unless one foreign solid stayed favoured. The figures are rev-vdW-DF2's. Its new cases are too few for a pass. Of 6 processes that grew the metal, it grew it in 3, but all of those are just old cases with one more dose. In 6 that grew an oxide or a nitride, it grew no metal, but nothing else either. For 7 precursors, its temperatures of decomposition were a mean 219 K from the published ones (42% of the absolute temperature; +162 K with its sign), or 120 K (23%; +40 K) if their carbon can become graphite, against 85 K for guessing their median. Many of the published ones are only upper bounds, and one is disputed. On the old cases, which are no test of the changes, it grew the metal in 19 of the 24 that did (RPBE in 4, and rev-vdW-DF2 in 2 if every adsorbate crowds every other), and wrongly in 3 of the 11 that didn't. It was off by 78 K (16%; +58 K) in 18 lowest reported temperatures of growth, against 47 K for guessing, and by 267 K (50%; +255 K) in 8 of decomposition, or 126 K (24%; +37 K) with graphite, against 86 K. Temperatures outside 50 to 650 °C count as those ends, and without graphite 9 of the 15 precursors didn't decompose below 650 °C. Most of the processes that grew the metal burn the ligands of Ru, Rh or Ir, and none confirms the model's growth from a chloride, or of a silicide or an aluminide. The model also missed our pass mark on published processes for Co, Cu, Ni, Pt, W and four nitrides, with no silicide or aluminide among them. They were listed beforehand, but the model was then changed after runs on closely related cycles, and a few weren't calculated. In rev-vdW-DF2 it grew the metal in 13 of 15 that did (7 if every adsorbate crowds every other, and 4 in RPBE), though two of those were only a Cu precursor's own decomposition. The count stayed at 13 until more of nitrogen's steps were added, which made it 14, but that came after these results had been seen, so the gain is no test. It grew the metal in just 2 of 12 more that had been set aside as poorer tests. It grew a conducting nitride in 2 of 10 that did, and only from 450 °C. Of 28 that gave an oxide, another nitride or nothing, it wrongly grew the conductor in 11 (4 with that crowding), and nothing in 14. With O₂ or O₃ as the only co-reactant, all 12 processes of Co, Cu, Ni and W really gave oxides, but it gave the metal in 7. It was off by a mean 122 K (23% of the absolute temperature; +89 K with its sign) in 11 lowest reported temperatures of growth, most of all on the nitrides, against 79 K for guessing their median. In 11 temperatures of decomposition, many only bounds and none on Cu or Ni, it was off by 264 K (51%; +264 K), or 135 K (26%; +84 K) with graphite, against 66 K. Those figures count as 650 °C the 2 that didn't grow below that, and the 7 that didn't decompose (1 with graphite)."], "members": [{"member": "(CH3)2NNH2", "note": "None up to 923 K in rev-vdW-DF2, r²SCAN+rVV10, optB88-vdW and RPBE. The precursor's carbon has no sink in the model's main runs, so any that stays shuts the face, and limits the growth by assumption. A lack of deposition by the precursor alone, or a window's upper end, is therefore no sign that it's stable. In the other limit, if its carbon can also become graphite with no barrier, which may be too easy, the precursor alone first goes on depositing at 250 °C in rev-vdW-DF2. Only bare C atoms and chains become graphite, so any other fragments can jam the face, and delay that by over 100 K. Each functional takes free Co(Me-amd)2 at its own lowest spin, with 1 unpaired electron in rev-vdW-DF2, but 3 in r²SCAN+rVV10. On the face they all began from rev-vdW-DF2's spin, so one that favours another may bind it too weakly, by up to several tenths of an eV. Near or below the simulated amounts of C*, DFT's layers rebuild the face or react, so their saturation is unsure, and a real face may go on reacting."}, {"member": "(CH3)3CNH2", "note": "None up to 923 K in rev-vdW-DF2, r²SCAN+rVV10, optB88-vdW and RPBE. The precursor's carbon has no sink in the model's main runs, so any that stays shuts the face, and limits the growth by assumption. A lack of deposition by the precursor alone, or a window's upper end, is therefore no sign that it's stable. In the other limit, if its carbon can also become graphite with no barrier, which may be too easy, the precursor alone first goes on depositing at 250 °C in rev-vdW-DF2. Only bare C atoms and chains become graphite, so any other fragments can jam the face, and delay that by over 100 K. Each functional takes free Co(Me-amd)2 at its own lowest spin, with 1 unpaired electron in rev-vdW-DF2, but 3 in r²SCAN+rVV10. On the face they all began from rev-vdW-DF2's spin, so one that favours another may bind it too weakly, by up to several tenths of an eV. Near or below the simulated amounts of C*, DFT's layers rebuild the face or react, so their saturation is unsure, and a real face may go on reacting."}, {"member": "Al(CH3)3", "note": "None up to 923 K in rev-vdW-DF2, r²SCAN+rVV10, optB88-vdW and RPBE. The precursor's carbon has no sink in the model's main runs, so any that stays shuts the face, and limits the growth by assumption. A lack of deposition by the precursor alone, or a window's upper end, is therefore no sign that it's stable. In the other limit, if its carbon can also become graphite with no barrier, which may be too easy, the precursor alone first goes on depositing at 250 °C in rev-vdW-DF2. Only bare C atoms and chains become graphite, so any other fragments can jam the face, and delay that by over 100 K. Each functional takes free Co(Me-amd)2 at its own lowest spin, with 1 unpaired electron in rev-vdW-DF2, but 3 in r²SCAN+rVV10. On the face they all began from rev-vdW-DF2's spin, so one that favours another may bind it too weakly, by up to several tenths of an eV. Near or below the simulated amounts of C*, DFT's layers rebuild the face or react, so their saturation is unsure, and a real face may go on reacting."}, {"member": "AlH3(N(CH3)3)", "note": "None up to 923 K in rev-vdW-DF2, r²SCAN+rVV10, optB88-vdW and RPBE. The precursor's carbon has no sink in the model's main runs, so any that stays shuts the face, and limits the growth by assumption. A lack of deposition by the precursor alone, or a window's upper end, is therefore no sign that it's stable. In the other limit, if its carbon can also become graphite with no barrier, which may be too easy, the precursor alone first goes on depositing at 250 °C in rev-vdW-DF2. Only bare C atoms and chains become graphite, so any other fragments can jam the face, and delay that by over 100 K. Each functional takes free Co(Me-amd)2 at its own lowest spin, with 1 unpaired electron in rev-vdW-DF2, but 3 in r²SCAN+rVV10. On the face they all began from rev-vdW-DF2's spin, so one that favours another may bind it too weakly, by up to several tenths of an eV. Near or below the simulated amounts of C*, DFT's layers rebuild the face or react, so their saturation is unsure, and a real face may go on reacting."}, {"member": "B2H6", "note": "None up to 923 K in rev-vdW-DF2, r²SCAN+rVV10, optB88-vdW and RPBE. The precursor's carbon has no sink in the model's main runs, so any that stays shuts the face, and limits the growth by assumption. A lack of deposition by the precursor alone, or a window's upper end, is therefore no sign that it's stable. In the other limit, if its carbon can also become graphite with no barrier, which may be too easy, the precursor alone first goes on depositing at 250 °C in rev-vdW-DF2. Only bare C atoms and chains become graphite, so any other fragments can jam the face, and delay that by over 100 K. Each functional takes free Co(Me-amd)2 at its own lowest spin, with 1 unpaired electron in rev-vdW-DF2, but 3 in r²SCAN+rVV10. On the face they all began from rev-vdW-DF2's spin, so one that favours another may bind it too weakly, by up to several tenths of an eV. Near or below the simulated amounts of B* and C*, DFT's layers rebuild the face or react, so their saturation is unsure, and a real face may go on reacting."}, {"member": "CH3CH(CH3)OH", "note": "None up to 923 K in rev-vdW-DF2, r²SCAN+rVV10, optB88-vdW and RPBE. With no Hubbard U, rev-vdW-DF2 forms CoO from its elements with a static energy of -1.58 eV, 32% less in size than r²SCAN+rVV10's -2.33, so it may miss an oxide. The precursor's carbon has no sink in the model's main runs, so any that stays shuts the face, and limits the growth by assumption. A lack of deposition by the precursor alone, or a window's upper end, is therefore no sign that it's stable. In the other limit, if its carbon can also become graphite with no barrier, which may be too easy, the precursor alone first goes on depositing at 250 °C in rev-vdW-DF2. Only bare C atoms and chains become graphite, so any other fragments can jam the face, and delay that by over 100 K. Each functional takes free Co(Me-amd)2 at its own lowest spin, with 1 unpaired electron in rev-vdW-DF2, but 3 in r²SCAN+rVV10. On the face they all began from rev-vdW-DF2's spin, so one that favours another may bind it too weakly, by up to several tenths of an eV. Near or below the simulated amounts of C*, DFT's layers rebuild the face or react, so their saturation is unsure, and a real face may go on reacting."}, {"member": "CH3CH2I and then H2", "note": "None up to 923 K in RPBE. With shared crowding, 698 K. The cycles already deposit from 498 K in rev-vdW-DF2 (solid C) and 548 K in optB88-vdW (solid C), and only the favouring of that solid keeps this from counting. How much of it would form wasn't calculated. At 350 °C rev-vdW-DF2 favours solid C after Co(Me-amd)2, by 0.81 eV an atom; and C after CH3CH2I, by 1.05 eV an atom. The model keeps such atoms on top, for another dose to remove, so a real film may be less pure, or that solid. The precursor's carbon has no sink in the model's main runs, so any that stays shuts the face, and limits the growth by assumption. A lack of deposition by the precursor alone, or a window's upper end, is therefore no sign that it's stable. In the other limit, if its carbon can also become graphite with no barrier, which may be too easy, the precursor alone first goes on depositing at 250 °C in rev-vdW-DF2. Only bare C atoms and chains become graphite, so any other fragments can jam the face, and delay that by over 100 K. Each functional takes free Co(Me-amd)2 at its own lowest spin, with 1 unpaired electron in rev-vdW-DF2, but 3 in r²SCAN+rVV10. On the face they all began from rev-vdW-DF2's spin, so one that favours another may bind it too weakly, by up to several tenths of an eV. Up to 400 °C the film is etched as CoI2 in only some functionals (350 to 400 °C in RPBE), so that may be their error. Near or below the simulated amounts of C*, DFT's layers rebuild the face or react, so their saturation is unsure, and a real face may go on reacting.", "rev-vdW-DF2": 573.0, "r²SCAN+rVV10": 548.0, "optB88-vdW": 598.0}, {"member": "CH3CH2OH", "note": "None up to 923 K in rev-vdW-DF2, r²SCAN+rVV10, optB88-vdW and RPBE. The cycles already deposit from 348 K in r²SCAN+rVV10 (solid C), and only the favouring of that solid keeps this from counting. How much of it would form wasn't calculated. With no Hubbard U, rev-vdW-DF2 forms CoO from its elements with a static energy of -1.58 eV, 32% less in size than r²SCAN+rVV10's -2.33, so it may miss an oxide. The precursor's carbon has no sink in the model's main runs, so any that stays shuts the face, and limits the growth by assumption. A lack of deposition by the precursor alone, or a window's upper end, is therefore no sign that it's stable. In the other limit, if its carbon can also become graphite with no barrier, which may be too easy, the precursor alone first goes on depositing at 250 °C in rev-vdW-DF2. Only bare C atoms and chains become graphite, so any other fragments can jam the face, and delay that by over 100 K. Each functional takes free Co(Me-amd)2 at its own lowest spin, with 1 unpaired electron in rev-vdW-DF2, but 3 in r²SCAN+rVV10. On the face they all began from rev-vdW-DF2's spin, so one that favours another may bind it too weakly, by up to several tenths of an eV. Near or below the simulated amounts of C*, DFT's layers rebuild the face or react, so their saturation is unsure, and a real face may go on reacting."}, {"member": "CH3OH", "note": "None up to 923 K in rev-vdW-DF2, r²SCAN+rVV10, optB88-vdW and RPBE. With no Hubbard U, rev-vdW-DF2 forms CoO from its elements with a static energy of -1.58 eV, 32% less in size than r²SCAN+rVV10's -2.33, so it may miss an oxide. The precursor's carbon has no sink in the model's main runs, so any that stays shuts the face, and limits the growth by assumption. A lack of deposition by the precursor alone, or a window's upper end, is therefore no sign that it's stable. In the other limit, if its carbon can also become graphite with no barrier, which may be too easy, the precursor alone first goes on depositing at 250 °C in rev-vdW-DF2. Only bare C atoms and chains become graphite, so any other fragments can jam the face, and delay that by over 100 K. Each functional takes free Co(Me-amd)2 at its own lowest spin, with 1 unpaired electron in rev-vdW-DF2, but 3 in r²SCAN+rVV10. On the face they all began from rev-vdW-DF2's spin, so one that favours another may bind it too weakly, by up to several tenths of an eV. Near or below the simulated amounts of C*, DFT's layers rebuild the face or react, so their saturation is unsure, and a real face may go on reacting."}, {"member": "H2", "note": "None up to 923 K in RPBE. The cycles already deposit from 498 K in rev-vdW-DF2 (solid C) and 548 K in optB88-vdW (solid C), and only the favouring of that solid keeps this from counting. How much of it would form wasn't calculated. At 350 °C rev-vdW-DF2 favours solid C after Co(Me-amd)2, by 0.81 eV an atom. The model keeps such atoms on top, for another dose to remove, so a real film may be less pure, or that solid. The precursor's carbon has no sink in the model's main runs, so any that stays shuts the face, and limits the growth by assumption. A lack of deposition by the precursor alone, or a window's upper end, is therefore no sign that it's stable. In the other limit, if its carbon can also become graphite with no barrier, which may be too easy, the precursor alone first goes on depositing at 250 °C in rev-vdW-DF2. Only bare C atoms and chains become graphite, so any other fragments can jam the face, and delay that by over 100 K. Each functional takes free Co(Me-amd)2 at its own lowest spin, with 1 unpaired electron in rev-vdW-DF2, but 3 in r²SCAN+rVV10. On the face they all began from rev-vdW-DF2's spin, so one that favours another may bind it too weakly, by up to several tenths of an eV. Near or below the simulated amounts of C*, DFT's layers rebuild the face or react, so their saturation is unsure, and a real face may go on reacting.", "rev-vdW-DF2": 573.0, "r²SCAN+rVV10": 548.0, "optB88-vdW": 598.0}, {"member": "H2O", "note": "None up to 923 K in RPBE. With shared crowding, none. The cycles already deposit from 498 K in rev-vdW-DF2 (solid C), 548 K in r²SCAN+rVV10 (solid C) and 523 K in optB88-vdW (solid C), and only the favouring of that solid keeps this from counting. How much of it would form wasn't calculated. At 350 °C rev-vdW-DF2 favours solid C after Co(Me-amd)2, by 0.81 eV an atom; and Co3O4 after H2O, by 0.29 eV an atom. The model keeps such atoms on top, for another dose to remove, so a real film may be less pure, or that solid. With no Hubbard U, rev-vdW-DF2 forms CoO from its elements with a static energy of -1.58 eV, 32% less in size than r²SCAN+rVV10's -2.33, so it may miss an oxide. The precursor's carbon has no sink in the model's main runs, so any that stays shuts the face, and limits the growth by assumption. A lack of deposition by the precursor alone, or a window's upper end, is therefore no sign that it's stable. In the other limit, if its carbon can also become graphite with no barrier, which may be too easy, the precursor alone first goes on depositing at 250 °C in rev-vdW-DF2. Only bare C atoms and chains become graphite, so any other fragments can jam the face, and delay that by over 100 K. Each functional takes free Co(Me-amd)2 at its own lowest spin, with 1 unpaired electron in rev-vdW-DF2, but 3 in r²SCAN+rVV10. On the face they all began from rev-vdW-DF2's spin, so one that favours another may bind it too weakly, by up to several tenths of an eV. Near or below the simulated amounts of C*, DFT's layers rebuild the face or react, so their saturation is unsure, and a real face may go on reacting.", "rev-vdW-DF2": 573.0, "r²SCAN+rVV10": 623.0, "optB88-vdW": 623.0}, {"member": "H2O2", "note": "None up to 923 K in RPBE. With shared crowding, none. The cycles already deposit from 498 K in rev-vdW-DF2 (solid C), 548 K in r²SCAN+rVV10 (solid C) and 523 K in optB88-vdW (solid C), and only the favouring of that solid keeps this from counting. How much of it would form wasn't calculated. At 375 °C rev-vdW-DF2 favours solid C after Co(Me-amd)2, by 0.80 eV an atom; and Co3O4 after H2O2, by 0.21 eV an atom. The model keeps such atoms on top, for another dose to remove, so a real film may be less pure, or that solid. With no Hubbard U, rev-vdW-DF2 forms CoO from its elements with a static energy of -1.58 eV, 32% less in size than r²SCAN+rVV10's -2.33, so it may miss an oxide. The precursor's carbon has no sink in the model's main runs, so any that stays shuts the face, and limits the growth by assumption. A lack of deposition by the precursor alone, or a window's upper end, is therefore no sign that it's stable. In the other limit, if its carbon can also become graphite with no barrier, which may be too easy, the precursor alone first goes on depositing at 250 °C in rev-vdW-DF2. Only bare C atoms and chains become graphite, so any other fragments can jam the face, and delay that by over 100 K. Each functional takes free Co(Me-amd)2 at its own lowest spin, with 1 unpaired electron in rev-vdW-DF2, but 3 in r²SCAN+rVV10. On the face they all began from rev-vdW-DF2's spin, so one that favours another may bind it too weakly, by up to several tenths of an eV. Near or below the simulated amounts of C*, DFT's layers rebuild the face or react, so their saturation is unsure, and a real face may go on reacting.", "rev-vdW-DF2": 598.0, "r²SCAN+rVV10": 623.0, "optB88-vdW": 598.0}, {"member": "HCHO", "note": "None up to 923 K in rev-vdW-DF2, r²SCAN+rVV10, optB88-vdW and RPBE. The cycles already deposit from 648 K in rev-vdW-DF2 (solid C), 723 K in r²SCAN+rVV10 (solid C) and 623 K in optB88-vdW (solid C), and only the favouring of that solid keeps this from counting. How much of it would form wasn't calculated. With no Hubbard U, rev-vdW-DF2 forms CoO from its elements with a static energy of -1.58 eV, 32% less in size than r²SCAN+rVV10's -2.33, so it may miss an oxide. The precursor's carbon has no sink in the model's main runs, so any that stays shuts the face, and limits the growth by assumption. A lack of deposition by the precursor alone, or a window's upper end, is therefore no sign that it's stable. In the other limit, if its carbon can also become graphite with no barrier, which may be too easy, the precursor alone first goes on depositing at 250 °C in rev-vdW-DF2. Only bare C atoms and chains become graphite, so any other fragments can jam the face, and delay that by over 100 K. Each functional takes free Co(Me-amd)2 at its own lowest spin, with 1 unpaired electron in rev-vdW-DF2, but 3 in r²SCAN+rVV10. On the face they all began from rev-vdW-DF2's spin, so one that favours another may bind it too weakly, by up to several tenths of an eV. Near or below the simulated amounts of C*, DFT's layers rebuild the face or react, so their saturation is unsure, and a real face may go on reacting."}, {"member": "HCOOH", "note": "None up to 923 K in RPBE. The cycles already deposit from 523 K in rev-vdW-DF2 (solid C), 373 K in r²SCAN+rVV10 (solid C) and 548 K in optB88-vdW (solid C), and only the favouring of that solid keeps this from counting. How much of it would form wasn't calculated. At 375 °C rev-vdW-DF2 favours solid C after Co(Me-amd)2, by 0.80 eV an atom. The model keeps such atoms on top, for another dose to remove, so a real film may be less pure, or that solid. With no Hubbard U, rev-vdW-DF2 forms CoO from its elements with a static energy of -1.58 eV, 32% less in size than r²SCAN+rVV10's -2.33, so it may miss an oxide. The precursor's carbon has no sink in the model's main runs, so any that stays shuts the face, and limits the growth by assumption. A lack of deposition by the precursor alone, or a window's upper end, is therefore no sign that it's stable. In the other limit, if its carbon can also become graphite with no barrier, which may be too easy, the precursor alone first goes on depositing at 250 °C in rev-vdW-DF2. Only bare C atoms and chains become graphite, so any other fragments can jam the face, and delay that by over 100 K. Each functional takes free Co(Me-amd)2 at its own lowest spin, with 1 unpaired electron in rev-vdW-DF2, but 3 in r²SCAN+rVV10. On the face they all began from rev-vdW-DF2's spin, so one that favours another may bind it too weakly, by up to several tenths of an eV. Near or below the simulated amounts of C*, DFT's layers rebuild the face or react, so their saturation is unsure, and a real face may go on reacting.", "rev-vdW-DF2": 598.0, "r²SCAN+rVV10": 723.0, "optB88-vdW": 623.0}, {"member": "HI and then H2", "note": "None up to 923 K in RPBE. With shared crowding, 698 K. The cycles already deposit from 498 K in rev-vdW-DF2 (solid C) and 548 K in optB88-vdW (solid C), and only the favouring of that solid keeps this from counting. How much of it would form wasn't calculated. At 350 °C rev-vdW-DF2 favours solid C after Co(Me-amd)2, by 0.81 eV an atom; and C after HI, by 0.83 eV an atom. The model keeps such atoms on top, for another dose to remove, so a real film may be less pure, or that solid. The precursor's carbon has no sink in the model's main runs, so any that stays shuts the face, and limits the growth by assumption. A lack of deposition by the precursor alone, or a window's upper end, is therefore no sign that it's stable. In the other limit, if its carbon can also become graphite with no barrier, which may be too easy, the precursor alone first goes on depositing at 250 °C in rev-vdW-DF2. Only bare C atoms and chains become graphite, so any other fragments can jam the face, and delay that by over 100 K. Each functional takes free Co(Me-amd)2 at its own lowest spin, with 1 unpaired electron in rev-vdW-DF2, but 3 in r²SCAN+rVV10. On the face they all began from rev-vdW-DF2's spin, so one that favours another may bind it too weakly, by up to several tenths of an eV. Up to 400 °C the film is etched as CoI2 in only some functionals (350 to 400 °C in r²SCAN+rVV10; 250 to 400 °C in RPBE), so that may be their error. Near or below the simulated amounts of C*, DFT's layers rebuild the face or react, so their saturation is unsure, and a real face may go on reacting.", "rev-vdW-DF2": 573.0, "r²SCAN+rVV10": 548.0, "optB88-vdW": 573.0}, {"member": "N2O", "note": "None up to 923 K in RPBE. With shared crowding, none. The cycles already deposit from 498 K in rev-vdW-DF2 (solid C), 523 K in r²SCAN+rVV10 (solid C) and 523 K in optB88-vdW (solid C), and only the favouring of that solid keeps this from counting. How much of it would form wasn't calculated. At 350 °C rev-vdW-DF2 favours solid C after Co(Me-amd)2, by 0.81 eV an atom; and Co3O4 after N2O, by 0.19 eV an atom. The model keeps such atoms on top, for another dose to remove, so a real film may be less pure, or that solid. With no Hubbard U, rev-vdW-DF2 forms CoO from its elements with a static energy of -1.58 eV, 32% less in size than r²SCAN+rVV10's -2.33, so it may miss an oxide. The precursor's carbon has no sink in the model's main runs, so any that stays shuts the face, and limits the growth by assumption. A lack of deposition by the precursor alone, or a window's upper end, is therefore no sign that it's stable. In the other limit, if its carbon can also become graphite with no barrier, which may be too easy, the precursor alone first goes on depositing at 250 °C in rev-vdW-DF2. Only bare C atoms and chains become graphite, so any other fragments can jam the face, and delay that by over 100 K. Each functional takes free Co(Me-amd)2 at its own lowest spin, with 1 unpaired electron in rev-vdW-DF2, but 3 in r²SCAN+rVV10. On the face they all began from rev-vdW-DF2's spin, so one that favours another may bind it too weakly, by up to several tenths of an eV. At 225 °C in r²SCAN+rVV10 the cycles don't settle, but swing, and their mean is given. Such swings need the model's uniform layer, and may not be real. Near or below the simulated amounts of C*, DFT's layers rebuild the face or react, so their saturation is unsure, and a real face may go on reacting.", "rev-vdW-DF2": 573.0, "r²SCAN+rVV10": 623.0, "optB88-vdW": 598.0}, {"member": "NH3", "note": "None up to 923 K in RPBE. With shared crowding, 573 K. The cycles already deposit from 498 K in rev-vdW-DF2 (solid C), 573 K in r²SCAN+rVV10 (solid C) and 523 K in optB88-vdW (solid C), and only the favouring of that solid keeps this from counting. How much of it would form wasn't calculated. At 375 °C rev-vdW-DF2 favours solid C after Co(Me-amd)2, by 0.80 eV an atom. The model keeps such atoms on top, for another dose to remove, so a real film may be less pure, or that solid. The precursor's carbon has no sink in the model's main runs, so any that stays shuts the face, and limits the growth by assumption. A lack of deposition by the precursor alone, or a window's upper end, is therefore no sign that it's stable. In the other limit, if its carbon can also become graphite with no barrier, which may be too easy, the precursor alone first goes on depositing at 250 °C in rev-vdW-DF2. Only bare C atoms and chains become graphite, so any other fragments can jam the face, and delay that by over 100 K. Each functional takes free Co(Me-amd)2 at its own lowest spin, with 1 unpaired electron in rev-vdW-DF2, but 3 in r²SCAN+rVV10. On the face they all began from rev-vdW-DF2's spin, so one that favours another may bind it too weakly, by up to several tenths of an eV. Near or below the simulated amounts of C*, DFT's layers rebuild the face or react, so their saturation is unsure, and a real face may go on reacting.", "rev-vdW-DF2": 623.0, "r²SCAN+rVV10": 623.0, "optB88-vdW": 623.0}, {"member": "NH3 and then H2", "note": "None up to 923 K in RPBE. With shared crowding, 573 K. The cycles already deposit from 498 K in rev-vdW-DF2 (solid C), and only the favouring of that solid keeps this from counting. How much of it would form wasn't calculated. At 350 °C rev-vdW-DF2 favours solid C after Co(Me-amd)2, by 0.81 eV an atom. The model keeps such atoms on top, for another dose to remove, so a real film may be less pure, or that solid. The precursor's carbon has no sink in the model's main runs, so any that stays shuts the face, and limits the growth by assumption. A lack of deposition by the precursor alone, or a window's upper end, is therefore no sign that it's stable. In the other limit, if its carbon can also become graphite with no barrier, which may be too easy, the precursor alone first goes on depositing at 250 °C in rev-vdW-DF2. Only bare C atoms and chains become graphite, so any other fragments can jam the face, and delay that by over 100 K. Each functional takes free Co(Me-amd)2 at its own lowest spin, with 1 unpaired electron in rev-vdW-DF2, but 3 in r²SCAN+rVV10. On the face they all began from rev-vdW-DF2's spin, so one that favours another may bind it too weakly, by up to several tenths of an eV. Near or below the simulated amounts of C*, DFT's layers rebuild the face or react, so their saturation is unsure, and a real face may go on reacting.", "rev-vdW-DF2": 548.0, "r²SCAN+rVV10": 548.0, "optB88-vdW": 523.0}, {"member": "O2", "note": "None up to 923 K in RPBE. With shared crowding, none. The cycles already deposit from 523 K in rev-vdW-DF2 (solid Co3O4) and 548 K in optB88-vdW (solid Co3O4), and only the favouring of that solid keeps this from counting. How much of it would form wasn't calculated. At 350 °C rev-vdW-DF2 favours solid C after Co(Me-amd)2, by 0.81 eV an atom; and Co3O4 after O2, by 0.69 eV an atom. The model keeps such atoms on top, for another dose to remove, so a real film may be less pure, or that solid. With O2 or O3 alone, all 12 checked published processes of Co, Cu, Ni and W gave oxides, which can't grow in these cycles, so the growth of metallic Co is probably false. With no Hubbard U, rev-vdW-DF2 forms CoO from its elements with a static energy of -1.58 eV, 32% less in size than r²SCAN+rVV10's -2.33, so it may miss an oxide. The precursor's carbon has no sink in the model's main runs, so any that stays shuts the face, and limits the growth by assumption. A lack of deposition by the precursor alone, or a window's upper end, is therefore no sign that it's stable. In the other limit, if its carbon can also become graphite with no barrier, which may be too easy, the precursor alone first goes on depositing at 250 °C in rev-vdW-DF2. Only bare C atoms and chains become graphite, so any other fragments can jam the face, and delay that by over 100 K. CoO leaves as fast as its vapour pressure in the model allows at 650 °C in RPBE. That rate is an upper bound, and the pressure can be several powers of ten off, so any etching, onset or end of growth there is unsure. Each functional takes free Co(Me-amd)2 at its own lowest spin, with 1 unpaired electron in rev-vdW-DF2, but 3 in r²SCAN+rVV10. On the face they all began from rev-vdW-DF2's spin, so one that favours another may bind it too weakly, by up to several tenths of an eV. Near or below the simulated amounts of C*, DFT's layers rebuild the face or react, so their saturation is unsure, and a real face may go on reacting.", "rev-vdW-DF2": 573.0, "r²SCAN+rVV10": 648.0, "optB88-vdW": 623.0}, {"member": "O2 and then CH3OH", "note": "None up to 923 K in RPBE. With shared crowding, none. The cycles already deposit from 523 K in rev-vdW-DF2 (solid Co3O4) and 523 K in optB88-vdW (solid Co3O4), and only the favouring of that solid keeps this from counting. How much of it would form wasn't calculated. At 350 °C rev-vdW-DF2 favours solid C after Co(Me-amd)2, by 0.82 eV an atom; and Co3O4 after O2, by 0.69 eV an atom; and C after CH3OH, by 0.50 eV an atom. The model keeps such atoms on top, for another dose to remove, so a real film may be less pure, or that solid. With no Hubbard U, rev-vdW-DF2 forms CoO from its elements with a static energy of -1.58 eV, 32% less in size than r²SCAN+rVV10's -2.33, so it may miss an oxide. The precursor's carbon has no sink in the model's main runs, so any that stays shuts the face, and limits the growth by assumption. A lack of deposition by the precursor alone, or a window's upper end, is therefore no sign that it's stable. In the other limit, if its carbon can also become graphite with no barrier, which may be too easy, the precursor alone first goes on depositing at 250 °C in rev-vdW-DF2. Only bare C atoms and chains become graphite, so any other fragments can jam the face, and delay that by over 100 K. CoO leaves as fast as its vapour pressure in the model allows at 650 °C in RPBE. That rate is an upper bound, and the pressure can be several powers of ten off, so any etching, onset or end of growth there is unsure. Each functional takes free Co(Me-amd)2 at its own lowest spin, with 1 unpaired electron in rev-vdW-DF2, but 3 in r²SCAN+rVV10. On the face they all began from rev-vdW-DF2's spin, so one that favours another may bind it too weakly, by up to several tenths of an eV. Near or below the simulated amounts of C*, DFT's layers rebuild the face or react, so their saturation is unsure, and a real face may go on reacting.", "rev-vdW-DF2": 548.0, "r²SCAN+rVV10": 598.0, "optB88-vdW": 573.0}, {"member": "O2 and then H2", "note": "None up to 923 K in RPBE. With shared crowding, 573 K. At 325 °C rev-vdW-DF2 favours solid C after Co(Me-amd)2, by 0.78 eV an atom; and Co3O4 after O2, by 0.71 eV an atom. The model keeps such atoms on top, for another dose to remove, so a real film may be less pure, or that solid. Its outcome depends on steps whose tops weren't found. With no Hubbard U, rev-vdW-DF2 forms CoO from its elements with a static energy of -1.58 eV, 32% less in size than r²SCAN+rVV10's -2.33, so it may miss an oxide. The precursor's carbon has no sink in the model's main runs, so any that stays shuts the face, and limits the growth by assumption. A lack of deposition by the precursor alone, or a window's upper end, is therefore no sign that it's stable. In the other limit, if its carbon can also become graphite with no barrier, which may be too easy, the precursor alone first goes on depositing at 250 °C in rev-vdW-DF2. Only bare C atoms and chains become graphite, so any other fragments can jam the face, and delay that by over 100 K. CoO leaves as fast as its vapour pressure in the model allows at 650 °C in RPBE. That rate is an upper bound, and the pressure can be several powers of ten off, so any etching, onset or end of growth there is unsure. Each functional takes free Co(Me-amd)2 at its own lowest spin, with 1 unpaired electron in rev-vdW-DF2, but 3 in r²SCAN+rVV10. On the face they all began from rev-vdW-DF2's spin, so one that favours another may bind it too weakly, by up to several tenths of an eV. Near or below the simulated amounts of C*, DFT's layers rebuild the face or react, so their saturation is unsure, and a real face may go on reacting.", "rev-vdW-DF2": 523.0, "r²SCAN+rVV10": 498.0, "optB88-vdW": 498.0}, {"member": "O2 and then NH3", "note": "None up to 923 K in RPBE. With shared crowding, 848 K. The cycles already deposit from 523 K in rev-vdW-DF2 (solid Co3O4) and 548 K in optB88-vdW (solid Co3O4), and only the favouring of that solid keeps this from counting. How much of it would form wasn't calculated. At 350 °C rev-vdW-DF2 favours solid C after Co(Me-amd)2, by 0.81 eV an atom; and Co3O4 after O2, by 0.69 eV an atom; and Co3O4 after NH3, by 0.47 eV an atom. The model keeps such atoms on top, for another dose to remove, so a real film may be less pure, or that solid. With no Hubbard U, rev-vdW-DF2 forms CoO from its elements with a static energy of -1.58 eV, 32% less in size than r²SCAN+rVV10's -2.33, so it may miss an oxide. The precursor's carbon has no sink in the model's main runs, so any that stays shuts the face, and limits the growth by assumption. A lack of deposition by the precursor alone, or a window's upper end, is therefore no sign that it's stable. In the other limit, if its carbon can also become graphite with no barrier, which may be too easy, the precursor alone first goes on depositing at 250 °C in rev-vdW-DF2. Only bare C atoms and chains become graphite, so any other fragments can jam the face, and delay that by over 100 K. CoO leaves as fast as its vapour pressure in the model allows at 650 °C in RPBE. That rate is an upper bound, and the pressure can be several powers of ten off, so any etching, onset or end of growth there is unsure. Each functional takes free Co(Me-amd)2 at its own lowest spin, with 1 unpaired electron in rev-vdW-DF2, but 3 in r²SCAN+rVV10. On the face they all began from rev-vdW-DF2's spin, so one that favours another may bind it too weakly, by up to several tenths of an eV. Near or below the simulated amounts of C* and CN*, DFT's layers rebuild the face or react, so their saturation is unsure, and a real face may go on reacting.", "rev-vdW-DF2": 573.0, "r²SCAN+rVV10": 648.0, "optB88-vdW": 623.0}, {"member": "O3", "note": "None up to 923 K in RPBE. With shared crowding, none. The cycles already deposit from 523 K in rev-vdW-DF2 (solid Co3O4) and 548 K in optB88-vdW (solid Co3O4), and only the favouring of that solid keeps this from counting. How much of it would form wasn't calculated. At 350 °C rev-vdW-DF2 favours solid C after Co(Me-amd)2, by 0.81 eV an atom; and Co3O4 after O3, by 0.81 eV an atom. The model keeps such atoms on top, for another dose to remove, so a real film may be less pure, or that solid. With O2 or O3 alone, all 12 checked published processes of Co, Cu, Ni and W gave oxides, which can't grow in these cycles, so the growth of metallic Co is probably false. With no Hubbard U, rev-vdW-DF2 forms CoO from its elements with a static energy of -1.58 eV, 32% less in size than r²SCAN+rVV10's -2.33, so it may miss an oxide. The precursor's carbon has no sink in the model's main runs, so any that stays shuts the face, and limits the growth by assumption. A lack of deposition by the precursor alone, or a window's upper end, is therefore no sign that it's stable. In the other limit, if its carbon can also become graphite with no barrier, which may be too easy, the precursor alone first goes on depositing at 250 °C in rev-vdW-DF2. Only bare C atoms and chains become graphite, so any other fragments can jam the face, and delay that by over 100 K. CoO leaves as fast as its vapour pressure in the model allows at 650 °C in RPBE. That rate is an upper bound, and the pressure can be several powers of ten off, so any etching, onset or end of growth there is unsure. Each functional takes free Co(Me-amd)2 at its own lowest spin, with 1 unpaired electron in rev-vdW-DF2, but 3 in r²SCAN+rVV10. On the face they all began from rev-vdW-DF2's spin, so one that favours another may bind it too weakly, by up to several tenths of an eV. Near or below the simulated amounts of C*, DFT's layers rebuild the face or react, so their saturation is unsure, and a real face may go on reacting.", "rev-vdW-DF2": 573.0, "r²SCAN+rVV10": 648.0, "optB88-vdW": 623.0}, {"member": "O3 and then H2", "note": "None up to 923 K in RPBE. With shared crowding, 573 K. At 325 °C rev-vdW-DF2 favours solid C after Co(Me-amd)2, by 0.78 eV an atom; and Co3O4 after O3, by 0.82 eV an atom. The model keeps such atoms on top, for another dose to remove, so a real film may be less pure, or that solid. With no Hubbard U, rev-vdW-DF2 forms CoO from its elements with a static energy of -1.58 eV, 32% less in size than r²SCAN+rVV10's -2.33, so it may miss an oxide. The precursor's carbon has no sink in the model's main runs, so any that stays shuts the face, and limits the growth by assumption. A lack of deposition by the precursor alone, or a window's upper end, is therefore no sign that it's stable. In the other limit, if its carbon can also become graphite with no barrier, which may be too easy, the precursor alone first goes on depositing at 250 °C in rev-vdW-DF2. Only bare C atoms and chains become graphite, so any other fragments can jam the face, and delay that by over 100 K. CoO leaves as fast as its vapour pressure in the model allows at 650 °C in RPBE. That rate is an upper bound, and the pressure can be several powers of ten off, so any etching, onset or end of growth there is unsure. Each functional takes free Co(Me-amd)2 at its own lowest spin, with 1 unpaired electron in rev-vdW-DF2, but 3 in r²SCAN+rVV10. On the face they all began from rev-vdW-DF2's spin, so one that favours another may bind it too weakly, by up to several tenths of an eV. Near or below the simulated amounts of C*, DFT's layers rebuild the face or react, so their saturation is unsure, and a real face may go on reacting.", "rev-vdW-DF2": 523.0, "r²SCAN+rVV10": 498.0, "optB88-vdW": 473.0}, {"member": "Si2H6", "note": "None up to 923 K in rev-vdW-DF2, r²SCAN+rVV10, optB88-vdW and RPBE. The precursor's carbon has no sink in the model's main runs, so any that stays shuts the face, and limits the growth by assumption. A lack of deposition by the precursor alone, or a window's upper end, is therefore no sign that it's stable. In the other limit, if its carbon can also become graphite with no barrier, which may be too easy, the precursor alone first goes on depositing at 250 °C in rev-vdW-DF2. Only bare C atoms and chains become graphite, so any other fragments can jam the face, and delay that by over 100 K. Each functional takes free Co(Me-amd)2 at its own lowest spin, with 1 unpaired electron in rev-vdW-DF2, but 3 in r²SCAN+rVV10. On the face they all began from rev-vdW-DF2's spin, so one that favours another may bind it too weakly, by up to several tenths of an eV. Near or below the simulated amounts of C*, DFT's layers rebuild the face or react, so their saturation is unsure, and a real face may go on reacting."}, {"member": "SiH(CH3)3", "note": "None up to 923 K in rev-vdW-DF2, r²SCAN+rVV10, optB88-vdW and RPBE. The precursor's carbon has no sink in the model's main runs, so any that stays shuts the face, and limits the growth by assumption. A lack of deposition by the precursor alone, or a window's upper end, is therefore no sign that it's stable. In the other limit, if its carbon can also become graphite with no barrier, which may be too easy, the precursor alone first goes on depositing at 250 °C in rev-vdW-DF2. Only bare C atoms and chains become graphite, so any other fragments can jam the face, and delay that by over 100 K. Each functional takes free Co(Me-amd)2 at its own lowest spin, with 1 unpaired electron in rev-vdW-DF2, but 3 in r²SCAN+rVV10. On the face they all began from rev-vdW-DF2's spin, so one that favours another may bind it too weakly, by up to several tenths of an eV. Near or below the simulated amounts of C*, DFT's layers rebuild the face or react, so their saturation is unsure, and a real face may go on reacting."}, {"member": "SiH4", "note": "None up to 923 K in rev-vdW-DF2, r²SCAN+rVV10, optB88-vdW and RPBE. The precursor's carbon has no sink in the model's main runs, so any that stays shuts the face, and limits the growth by assumption. A lack of deposition by the precursor alone, or a window's upper end, is therefore no sign that it's stable. In the other limit, if its carbon can also become graphite with no barrier, which may be too easy, the precursor alone first goes on depositing at 250 °C in rev-vdW-DF2. Only bare C atoms and chains become graphite, so any other fragments can jam the face, and delay that by over 100 K. Each functional takes free Co(Me-amd)2 at its own lowest spin, with 1 unpaired electron in rev-vdW-DF2, but 3 in r²SCAN+rVV10. On the face they all began from rev-vdW-DF2's spin, so one that favours another may bind it too weakly, by up to several tenths of an eV. Near or below the simulated amounts of C*, DFT's layers rebuild the face or react, so their saturation is unsure, and a real face may go on reacting."}, {"member": "Zn(C2H5)2", "note": "None up to 923 K in rev-vdW-DF2, r²SCAN+rVV10, optB88-vdW and RPBE. The precursor's carbon has no sink in the model's main runs, so any that stays shuts the face, and limits the growth by assumption. A lack of deposition by the precursor alone, or a window's upper end, is therefore no sign that it's stable. In the other limit, if its carbon can also become graphite with no barrier, which may be too easy, the precursor alone first goes on depositing at 250 °C in rev-vdW-DF2. Only bare C atoms and chains become graphite, so any other fragments can jam the face, and delay that by over 100 K. In rev-vdW-DF2 the equations couldn't be integrated at some temperatures up to 400 °C, which count as giving no growth. Zn leaves as fast as its vapour pressure in the model allows at 50 to 125 °C in rev-vdW-DF2; 200 to 650 °C in r²SCAN+rVV10; 50 to 125 °C in optB88-vdW. That rate is an upper bound, and the pressure can be several powers of ten off, so any etching, onset or end of growth there is unsure. Each functional takes free Co(Me-amd)2 at its own lowest spin, with 1 unpaired electron in rev-vdW-DF2, but 3 in r²SCAN+rVV10. On the face they all began from rev-vdW-DF2's spin, so one that favours another may bind it too weakly, by up to several tenths of an eV. Near or below the simulated amounts of C*, DFT's layers rebuild the face or react, so their saturation is unsure, and a real face may go on reacting."}, {"member": "chd", "note": "None up to 923 K in rev-vdW-DF2, optB88-vdW and RPBE. Perhaps lower in r²SCAN+rVV10. The cycles already deposit from 323 K in optB88-vdW (solid C), and only the favouring of that solid keeps this from counting. How much of it would form wasn't calculated. The precursor's carbon has no sink in the model's main runs, so any that stays shuts the face, and limits the growth by assumption. A lack of deposition by the precursor alone, or a window's upper end, is therefore no sign that it's stable. In the other limit, if its carbon can also become graphite with no barrier, which may be too easy, the precursor alone first goes on depositing at 250 °C in rev-vdW-DF2. Only bare C atoms and chains become graphite, so any other fragments can jam the face, and delay that by over 100 K. Each functional takes free Co(Me-amd)2 at its own lowest spin, with 1 unpaired electron in rev-vdW-DF2, but 3 in r²SCAN+rVV10. On the face they all began from rev-vdW-DF2's spin, so one that favours another may bind it too weakly, by up to several tenths of an eV. Near or below the simulated amounts of C*, DFT's layers rebuild the face or react, so their saturation is unsure, and a real face may go on reacting.", "r²SCAN+rVV10": 323.0}], "agreement": {"margin": 25.0, "all methods": {"on_each_member's_sign": {"agree": 15, "disagree": 0}, "on_each_pair's_order": {"agree": 27, "disagree": 0, "too_close_to_tell": 78}}, "rev-vdW-DF2 against r²SCAN+rVV10": {"on_each_member's_sign": {"agree": 15, "disagree": 0}, "on_each_pair's_order": {"agree": 29, "disagree": 0, "too_close_to_tell": 76}, "mean_difference": -26.7, "mean_absolute_difference_as_percent_of_the_mean_size": 7.3, "mean_absolute_difference_in_changes_between_members_as_percent_of_their_mean_size": 77.5}, "optB88-vdW against r²SCAN+rVV10": {"on_each_member's_sign": {"agree": 15, "disagree": 0}, "on_each_pair's_order": {"agree": 44, "disagree": 0, "too_close_to_tell": 61}, "mean_difference": -11.7, "mean_absolute_difference_as_percent_of_the_mean_size": 4.8, "mean_absolute_difference_in_changes_between_members_as_percent_of_their_mean_size": 52.3}}}, {"quantity": "the width of the film's window of self-limited growth up to 400 °C, in K (25 for each temperature in it)", "methods_and_checks": ["Our own mean-field simulations of thermal ALD on one face of the film, every 25 °C from 50 to 650 °C, with rate constants from plane-wave DFT: rev-vdW-DF2's structures and vibrations, and each functional's single points. Doses are 10 Pa of the precursor for 2 s and 100 Pa of each co-reactant for 10 s. optB88-vdW is close kin to rev-vdW-DF2, and RPBE has no dispersion, which can give a molecule a false barrier to landing. The model has only the film's own surface and buries free carbon only where a quantity says so, so it can miss the decomposition that ends a real window. It assumes that by-products never return, so that an uphill cycle can run, that a dose of Si or B limits itself, and that just one layer of a compound film can react in a cycle, and mixes freely. It also assumes that H and a co-reactant's own species don't crowd the precursor's, though in DFT's layers they do. Many windows rest on that, so a note gives rev-vdW-DF2's value with shared crowding where it differs. Each cycle has its own list of steps, whose choice can change a carbon-bearing precursor's growth hundreds of times, and decide whether there is any. A full layer can jam, since a step's products need their whole size in it, which can give a false lack of growth. Growth can be very sensitive to those sizes: making one residue 7% smaller cut one cycle's a hundredfold, and giving fragments that differ only in H their own sizes, in place of one, moved some onsets by over 200 K, in several functionals alike. Growth counts as the film's where it's near its composition, the precursor doesn't go on depositing with its residues, and no one foreign solid stays favoured, with over one atom a nm² of its foreign elements on the face, through all the doses (in unlimited growth, the precursor's) of the last cycle, or of most of the last ones where they swing. One usually is after some dose, so a real film may be impure. Growth doesn't count as self-limited where a longer dose of the precursor, or of a co-reactant with Al or Zn, was found to raise the deposit steeply, to several layers. All four functionals put every checked deposition from a halide, a carbonyl or RuO4 too far uphill, by about half of its enthalpy's mean size, so a lack of growth, or etching, may be false even where they agree. This model missed our pass mark against published processes (70% of each outcome right, and temperatures within 50 K, better than guessing their median and 75% in order). So did an earlier version, whose cases guided its changes. It ran at its own doses, on flat faces, and is fitted to no case, but wasn't built blind to any. Growth counted, self-limited or not, at any temperature that the paper tried, unless one foreign solid stayed favoured. The figures are rev-vdW-DF2's. Its new cases are too few for a pass. Of 6 processes that grew the metal, it grew it in 3, but all of those are just old cases with one more dose. In 6 that grew an oxide or a nitride, it grew no metal, but nothing else either. For 7 precursors, its temperatures of decomposition were a mean 219 K from the published ones (42% of the absolute temperature; +162 K with its sign), or 120 K (23%; +40 K) if their carbon can become graphite, against 85 K for guessing their median. Many of the published ones are only upper bounds, and one is disputed. On the old cases, which are no test of the changes, it grew the metal in 19 of the 24 that did (RPBE in 4, and rev-vdW-DF2 in 2 if every adsorbate crowds every other), and wrongly in 3 of the 11 that didn't. It was off by 78 K (16%; +58 K) in 18 lowest reported temperatures of growth, against 47 K for guessing, and by 267 K (50%; +255 K) in 8 of decomposition, or 126 K (24%; +37 K) with graphite, against 86 K. Temperatures outside 50 to 650 °C count as those ends, and without graphite 9 of the 15 precursors didn't decompose below 650 °C. Most of the processes that grew the metal burn the ligands of Ru, Rh or Ir, and none confirms the model's growth from a chloride, or of a silicide or an aluminide. The model also missed our pass mark on published processes for Co, Cu, Ni, Pt, W and four nitrides, with no silicide or aluminide among them. They were listed beforehand, but the model was then changed after runs on closely related cycles, and a few weren't calculated. In rev-vdW-DF2 it grew the metal in 13 of 15 that did (7 if every adsorbate crowds every other, and 4 in RPBE), though two of those were only a Cu precursor's own decomposition. The count stayed at 13 until more of nitrogen's steps were added, which made it 14, but that came after these results had been seen, so the gain is no test. It grew the metal in just 2 of 12 more that had been set aside as poorer tests. It grew a conducting nitride in 2 of 10 that did, and only from 450 °C. Of 28 that gave an oxide, another nitride or nothing, it wrongly grew the conductor in 11 (4 with that crowding), and nothing in 14. With O₂ or O₃ as the only co-reactant, all 12 processes of Co, Cu, Ni and W really gave oxides, but it gave the metal in 7. It was off by a mean 122 K (23% of the absolute temperature; +89 K with its sign) in 11 lowest reported temperatures of growth, most of all on the nitrides, against 79 K for guessing their median. In 11 temperatures of decomposition, many only bounds and none on Cu or Ni, it was off by 264 K (51%; +264 K), or 135 K (26%; +84 K) with graphite, against 66 K. Those figures count as 650 °C the 2 that didn't grow below that, and the 7 that didn't decompose (1 with graphite)."], "members": [{"member": "(CH3)2NNH2", "note": "The precursor's carbon has no sink in the model's main runs, so any that stays shuts the face, and limits the growth by assumption. A lack of deposition by the precursor alone, or a window's upper end, is therefore no sign that it's stable. In the other limit, if its carbon can also become graphite with no barrier, which may be too easy, the precursor alone first goes on depositing at 250 °C in rev-vdW-DF2. Only bare C atoms and chains become graphite, so any other fragments can jam the face, and delay that by over 100 K. Each functional takes free Co(Me-amd)2 at its own lowest spin, with 1 unpaired electron in rev-vdW-DF2, but 3 in r²SCAN+rVV10. On the face they all began from rev-vdW-DF2's spin, so one that favours another may bind it too weakly, by up to several tenths of an eV. Near or below the simulated amounts of C*, DFT's layers rebuild the face or react, so their saturation is unsure, and a real face may go on reacting.", "rev-vdW-DF2": 0.0, "r²SCAN+rVV10": 0.0, "optB88-vdW": 0.0, "RPBE": 0.0}, {"member": "(CH3)3CNH2", "note": "The precursor's carbon has no sink in the model's main runs, so any that stays shuts the face, and limits the growth by assumption. A lack of deposition by the precursor alone, or a window's upper end, is therefore no sign that it's stable. In the other limit, if its carbon can also become graphite with no barrier, which may be too easy, the precursor alone first goes on depositing at 250 °C in rev-vdW-DF2. Only bare C atoms and chains become graphite, so any other fragments can jam the face, and delay that by over 100 K. Each functional takes free Co(Me-amd)2 at its own lowest spin, with 1 unpaired electron in rev-vdW-DF2, but 3 in r²SCAN+rVV10. On the face they all began from rev-vdW-DF2's spin, so one that favours another may bind it too weakly, by up to several tenths of an eV. Near or below the simulated amounts of C*, DFT's layers rebuild the face or react, so their saturation is unsure, and a real face may go on reacting.", "rev-vdW-DF2": 0.0, "r²SCAN+rVV10": 0.0, "optB88-vdW": 0.0, "RPBE": 0.0}, {"member": "Al(CH3)3", "note": "The precursor's carbon has no sink in the model's main runs, so any that stays shuts the face, and limits the growth by assumption. A lack of deposition by the precursor alone, or a window's upper end, is therefore no sign that it's stable. In the other limit, if its carbon can also become graphite with no barrier, which may be too easy, the precursor alone first goes on depositing at 250 °C in rev-vdW-DF2. Only bare C atoms and chains become graphite, so any other fragments can jam the face, and delay that by over 100 K. Each functional takes free Co(Me-amd)2 at its own lowest spin, with 1 unpaired electron in rev-vdW-DF2, but 3 in r²SCAN+rVV10. On the face they all began from rev-vdW-DF2's spin, so one that favours another may bind it too weakly, by up to several tenths of an eV. Near or below the simulated amounts of C*, DFT's layers rebuild the face or react, so their saturation is unsure, and a real face may go on reacting.", "rev-vdW-DF2": 0.0, "r²SCAN+rVV10": 0.0, "optB88-vdW": 0.0, "RPBE": 0.0}, {"member": "AlH3(N(CH3)3)", "note": "The precursor's carbon has no sink in the model's main runs, so any that stays shuts the face, and limits the growth by assumption. A lack of deposition by the precursor alone, or a window's upper end, is therefore no sign that it's stable. In the other limit, if its carbon can also become graphite with no barrier, which may be too easy, the precursor alone first goes on depositing at 250 °C in rev-vdW-DF2. Only bare C atoms and chains become graphite, so any other fragments can jam the face, and delay that by over 100 K. Each functional takes free Co(Me-amd)2 at its own lowest spin, with 1 unpaired electron in rev-vdW-DF2, but 3 in r²SCAN+rVV10. On the face they all began from rev-vdW-DF2's spin, so one that favours another may bind it too weakly, by up to several tenths of an eV. Near or below the simulated amounts of C*, DFT's layers rebuild the face or react, so their saturation is unsure, and a real face may go on reacting.", "rev-vdW-DF2": 0.0, "r²SCAN+rVV10": 0.0, "optB88-vdW": 0.0, "RPBE": 0.0}, {"member": "B2H6", "note": "The precursor's carbon has no sink in the model's main runs, so any that stays shuts the face, and limits the growth by assumption. A lack of deposition by the precursor alone, or a window's upper end, is therefore no sign that it's stable. In the other limit, if its carbon can also become graphite with no barrier, which may be too easy, the precursor alone first goes on depositing at 250 °C in rev-vdW-DF2. Only bare C atoms and chains become graphite, so any other fragments can jam the face, and delay that by over 100 K. Each functional takes free Co(Me-amd)2 at its own lowest spin, with 1 unpaired electron in rev-vdW-DF2, but 3 in r²SCAN+rVV10. On the face they all began from rev-vdW-DF2's spin, so one that favours another may bind it too weakly, by up to several tenths of an eV. Near or below the simulated amounts of B* and C*, DFT's layers rebuild the face or react, so their saturation is unsure, and a real face may go on reacting.", "rev-vdW-DF2": 0.0, "r²SCAN+rVV10": 0.0, "optB88-vdW": 0.0, "RPBE": 0.0}, {"member": "CH3CH(CH3)OH", "note": "With no Hubbard U, rev-vdW-DF2 forms CoO from its elements with a static energy of -1.58 eV, 32% less in size than r²SCAN+rVV10's -2.33, so it may miss an oxide. The precursor's carbon has no sink in the model's main runs, so any that stays shuts the face, and limits the growth by assumption. A lack of deposition by the precursor alone, or a window's upper end, is therefore no sign that it's stable. In the other limit, if its carbon can also become graphite with no barrier, which may be too easy, the precursor alone first goes on depositing at 250 °C in rev-vdW-DF2. Only bare C atoms and chains become graphite, so any other fragments can jam the face, and delay that by over 100 K. Each functional takes free Co(Me-amd)2 at its own lowest spin, with 1 unpaired electron in rev-vdW-DF2, but 3 in r²SCAN+rVV10. On the face they all began from rev-vdW-DF2's spin, so one that favours another may bind it too weakly, by up to several tenths of an eV. Near or below the simulated amounts of C*, DFT's layers rebuild the face or react, so their saturation is unsure, and a real face may go on reacting.", "rev-vdW-DF2": 0.0, "r²SCAN+rVV10": 0.0, "optB88-vdW": 0.0, "RPBE": 0.0}, {"member": "CH3CH2I and then H2", "note": "With shared crowding, 0 K. The precursor's own deposition leaves 0 K of rev-vdW-DF2's window if its carbon can also become graphite with no barrier. At 350 °C rev-vdW-DF2 favours solid C after Co(Me-amd)2, by 0.81 eV an atom; and C after CH3CH2I, by 1.05 eV an atom. The model keeps such atoms on top, for another dose to remove, so a real film may be less pure, or that solid. The precursor's carbon has no sink in the model's main runs, so any that stays shuts the face, and limits the growth by assumption. A lack of deposition by the precursor alone, or a window's upper end, is therefore no sign that it's stable. In the other limit, if its carbon can also become graphite with no barrier, which may be too easy, the precursor alone first goes on depositing at 250 °C in rev-vdW-DF2. Only bare C atoms and chains become graphite, so any other fragments can jam the face, and delay that by over 100 K. Each functional takes free Co(Me-amd)2 at its own lowest spin, with 1 unpaired electron in rev-vdW-DF2, but 3 in r²SCAN+rVV10. On the face they all began from rev-vdW-DF2's spin, so one that favours another may bind it too weakly, by up to several tenths of an eV. Up to 400 °C the film is etched as CoI2 in only some functionals (350 to 400 °C in RPBE), so that may be their error. Near or below the simulated amounts of C*, DFT's layers rebuild the face or react, so their saturation is unsure, and a real face may go on reacting.", "rev-vdW-DF2": 125.0, "r²SCAN+rVV10": 125.0, "optB88-vdW": 100.0, "RPBE": 0.0}, {"member": "CH3CH2OH", "note": "With no Hubbard U, rev-vdW-DF2 forms CoO from its elements with a static energy of -1.58 eV, 32% less in size than r²SCAN+rVV10's -2.33, so it may miss an oxide. The precursor's carbon has no sink in the model's main runs, so any that stays shuts the face, and limits the growth by assumption. A lack of deposition by the precursor alone, or a window's upper end, is therefore no sign that it's stable. In the other limit, if its carbon can also become graphite with no barrier, which may be too easy, the precursor alone first goes on depositing at 250 °C in rev-vdW-DF2. Only bare C atoms and chains become graphite, so any other fragments can jam the face, and delay that by over 100 K. Each functional takes free Co(Me-amd)2 at its own lowest spin, with 1 unpaired electron in rev-vdW-DF2, but 3 in r²SCAN+rVV10. On the face they all began from rev-vdW-DF2's spin, so one that favours another may bind it too weakly, by up to several tenths of an eV. Near or below the simulated amounts of C*, DFT's layers rebuild the face or react, so their saturation is unsure, and a real face may go on reacting.", "rev-vdW-DF2": 0.0, "r²SCAN+rVV10": 0.0, "optB88-vdW": 0.0, "RPBE": 0.0}, {"member": "CH3OH", "note": "With no Hubbard U, rev-vdW-DF2 forms CoO from its elements with a static energy of -1.58 eV, 32% less in size than r²SCAN+rVV10's -2.33, so it may miss an oxide. The precursor's carbon has no sink in the model's main runs, so any that stays shuts the face, and limits the growth by assumption. A lack of deposition by the precursor alone, or a window's upper end, is therefore no sign that it's stable. In the other limit, if its carbon can also become graphite with no barrier, which may be too easy, the precursor alone first goes on depositing at 250 °C in rev-vdW-DF2. Only bare C atoms and chains become graphite, so any other fragments can jam the face, and delay that by over 100 K. Each functional takes free Co(Me-amd)2 at its own lowest spin, with 1 unpaired electron in rev-vdW-DF2, but 3 in r²SCAN+rVV10. On the face they all began from rev-vdW-DF2's spin, so one that favours another may bind it too weakly, by up to several tenths of an eV. Near or below the simulated amounts of C*, DFT's layers rebuild the face or react, so their saturation is unsure, and a real face may go on reacting.", "rev-vdW-DF2": 0.0, "r²SCAN+rVV10": 0.0, "optB88-vdW": 0.0, "RPBE": 0.0}, {"member": "H2", "note": "The precursor's own deposition leaves 0 K of rev-vdW-DF2's window if its carbon can also become graphite with no barrier. At 350 °C rev-vdW-DF2 favours solid C after Co(Me-amd)2, by 0.81 eV an atom. The model keeps such atoms on top, for another dose to remove, so a real film may be less pure, or that solid. The precursor's carbon has no sink in the model's main runs, so any that stays shuts the face, and limits the growth by assumption. A lack of deposition by the precursor alone, or a window's upper end, is therefore no sign that it's stable. In the other limit, if its carbon can also become graphite with no barrier, which may be too easy, the precursor alone first goes on depositing at 250 °C in rev-vdW-DF2. Only bare C atoms and chains become graphite, so any other fragments can jam the face, and delay that by over 100 K. Each functional takes free Co(Me-amd)2 at its own lowest spin, with 1 unpaired electron in rev-vdW-DF2, but 3 in r²SCAN+rVV10. On the face they all began from rev-vdW-DF2's spin, so one that favours another may bind it too weakly, by up to several tenths of an eV. Near or below the simulated amounts of C*, DFT's layers rebuild the face or react, so their saturation is unsure, and a real face may go on reacting.", "rev-vdW-DF2": 125.0, "r²SCAN+rVV10": 150.0, "optB88-vdW": 100.0, "RPBE": 0.0}, {"member": "H2O", "note": "With shared crowding, 0 K. The precursor's own deposition leaves 0 K of rev-vdW-DF2's window if its carbon can also become graphite with no barrier. At 350 °C rev-vdW-DF2 favours solid C after Co(Me-amd)2, by 0.81 eV an atom; and Co3O4 after H2O, by 0.29 eV an atom. The model keeps such atoms on top, for another dose to remove, so a real film may be less pure, or that solid. With no Hubbard U, rev-vdW-DF2 forms CoO from its elements with a static energy of -1.58 eV, 32% less in size than r²SCAN+rVV10's -2.33, so it may miss an oxide. The precursor's carbon has no sink in the model's main runs, so any that stays shuts the face, and limits the growth by assumption. A lack of deposition by the precursor alone, or a window's upper end, is therefore no sign that it's stable. In the other limit, if its carbon can also become graphite with no barrier, which may be too easy, the precursor alone first goes on depositing at 250 °C in rev-vdW-DF2. Only bare C atoms and chains become graphite, so any other fragments can jam the face, and delay that by over 100 K. Each functional takes free Co(Me-amd)2 at its own lowest spin, with 1 unpaired electron in rev-vdW-DF2, but 3 in r²SCAN+rVV10. On the face they all began from rev-vdW-DF2's spin, so one that favours another may bind it too weakly, by up to several tenths of an eV. Near or below the simulated amounts of C*, DFT's layers rebuild the face or react, so their saturation is unsure, and a real face may go on reacting.", "rev-vdW-DF2": 125.0, "r²SCAN+rVV10": 75.0, "optB88-vdW": 75.0, "RPBE": 0.0}, {"member": "H2O2", "note": "With shared crowding, 0 K. The precursor's own deposition leaves 0 K of rev-vdW-DF2's window if its carbon can also become graphite with no barrier. At 375 °C rev-vdW-DF2 favours solid C after Co(Me-amd)2, by 0.80 eV an atom; and Co3O4 after H2O2, by 0.21 eV an atom. The model keeps such atoms on top, for another dose to remove, so a real film may be less pure, or that solid. With no Hubbard U, rev-vdW-DF2 forms CoO from its elements with a static energy of -1.58 eV, 32% less in size than r²SCAN+rVV10's -2.33, so it may miss an oxide. The precursor's carbon has no sink in the model's main runs, so any that stays shuts the face, and limits the growth by assumption. A lack of deposition by the precursor alone, or a window's upper end, is therefore no sign that it's stable. In the other limit, if its carbon can also become graphite with no barrier, which may be too easy, the precursor alone first goes on depositing at 250 °C in rev-vdW-DF2. Only bare C atoms and chains become graphite, so any other fragments can jam the face, and delay that by over 100 K. Each functional takes free Co(Me-amd)2 at its own lowest spin, with 1 unpaired electron in rev-vdW-DF2, but 3 in r²SCAN+rVV10. On the face they all began from rev-vdW-DF2's spin, so one that favours another may bind it too weakly, by up to several tenths of an eV. Near or below the simulated amounts of C*, DFT's layers rebuild the face or react, so their saturation is unsure, and a real face may go on reacting.", "rev-vdW-DF2": 100.0, "r²SCAN+rVV10": 75.0, "optB88-vdW": 100.0, "RPBE": 0.0}, {"member": "HCHO", "note": "With no Hubbard U, rev-vdW-DF2 forms CoO from its elements with a static energy of -1.58 eV, 32% less in size than r²SCAN+rVV10's -2.33, so it may miss an oxide. The precursor's carbon has no sink in the model's main runs, so any that stays shuts the face, and limits the growth by assumption. A lack of deposition by the precursor alone, or a window's upper end, is therefore no sign that it's stable. In the other limit, if its carbon can also become graphite with no barrier, which may be too easy, the precursor alone first goes on depositing at 250 °C in rev-vdW-DF2. Only bare C atoms and chains become graphite, so any other fragments can jam the face, and delay that by over 100 K. Each functional takes free Co(Me-amd)2 at its own lowest spin, with 1 unpaired electron in rev-vdW-DF2, but 3 in r²SCAN+rVV10. On the face they all began from rev-vdW-DF2's spin, so one that favours another may bind it too weakly, by up to several tenths of an eV. Near or below the simulated amounts of C*, DFT's layers rebuild the face or react, so their saturation is unsure, and a real face may go on reacting.", "rev-vdW-DF2": 0.0, "r²SCAN+rVV10": 0.0, "optB88-vdW": 0.0, "RPBE": 0.0}, {"member": "HCOOH", "note": "The precursor's own deposition leaves 0 K of rev-vdW-DF2's window if its carbon can also become graphite with no barrier. At 375 °C rev-vdW-DF2 favours solid C after Co(Me-amd)2, by 0.80 eV an atom. The model keeps such atoms on top, for another dose to remove, so a real film may be less pure, or that solid. With no Hubbard U, rev-vdW-DF2 forms CoO from its elements with a static energy of -1.58 eV, 32% less in size than r²SCAN+rVV10's -2.33, so it may miss an oxide. The precursor's carbon has no sink in the model's main runs, so any that stays shuts the face, and limits the growth by assumption. A lack of deposition by the precursor alone, or a window's upper end, is therefore no sign that it's stable. In the other limit, if its carbon can also become graphite with no barrier, which may be too easy, the precursor alone first goes on depositing at 250 °C in rev-vdW-DF2. Only bare C atoms and chains become graphite, so any other fragments can jam the face, and delay that by over 100 K. Each functional takes free Co(Me-amd)2 at its own lowest spin, with 1 unpaired electron in rev-vdW-DF2, but 3 in r²SCAN+rVV10. On the face they all began from rev-vdW-DF2's spin, so one that favours another may bind it too weakly, by up to several tenths of an eV. Near or below the simulated amounts of C*, DFT's layers rebuild the face or react, so their saturation is unsure, and a real face may go on reacting.", "rev-vdW-DF2": 100.0, "r²SCAN+rVV10": 0.0, "optB88-vdW": 75.0, "RPBE": 0.0}, {"member": "HI and then H2", "note": "With shared crowding, 0 K. The precursor's own deposition leaves 0 K of rev-vdW-DF2's window if its carbon can also become graphite with no barrier. At 350 °C rev-vdW-DF2 favours solid C after Co(Me-amd)2, by 0.81 eV an atom; and C after HI, by 0.83 eV an atom. The model keeps such atoms on top, for another dose to remove, so a real film may be less pure, or that solid. The precursor's carbon has no sink in the model's main runs, so any that stays shuts the face, and limits the growth by assumption. A lack of deposition by the precursor alone, or a window's upper end, is therefore no sign that it's stable. In the other limit, if its carbon can also become graphite with no barrier, which may be too easy, the precursor alone first goes on depositing at 250 °C in rev-vdW-DF2. Only bare C atoms and chains become graphite, so any other fragments can jam the face, and delay that by over 100 K. Each functional takes free Co(Me-amd)2 at its own lowest spin, with 1 unpaired electron in rev-vdW-DF2, but 3 in r²SCAN+rVV10. On the face they all began from rev-vdW-DF2's spin, so one that favours another may bind it too weakly, by up to several tenths of an eV. Up to 400 °C the film is etched as CoI2 in only some functionals (350 to 400 °C in r²SCAN+rVV10; 250 to 400 °C in RPBE), so that may be their error. Near or below the simulated amounts of C*, DFT's layers rebuild the face or react, so their saturation is unsure, and a real face may go on reacting.", "rev-vdW-DF2": 125.0, "r²SCAN+rVV10": 50.0, "optB88-vdW": 125.0, "RPBE": 0.0}, {"member": "N2O", "note": "With shared crowding, 0 K. The precursor's own deposition leaves 0 K of rev-vdW-DF2's window if its carbon can also become graphite with no barrier. At 350 °C rev-vdW-DF2 favours solid C after Co(Me-amd)2, by 0.81 eV an atom; and Co3O4 after N2O, by 0.19 eV an atom. The model keeps such atoms on top, for another dose to remove, so a real film may be less pure, or that solid. With no Hubbard U, rev-vdW-DF2 forms CoO from its elements with a static energy of -1.58 eV, 32% less in size than r²SCAN+rVV10's -2.33, so it may miss an oxide. The precursor's carbon has no sink in the model's main runs, so any that stays shuts the face, and limits the growth by assumption. A lack of deposition by the precursor alone, or a window's upper end, is therefore no sign that it's stable. In the other limit, if its carbon can also become graphite with no barrier, which may be too easy, the precursor alone first goes on depositing at 250 °C in rev-vdW-DF2. Only bare C atoms and chains become graphite, so any other fragments can jam the face, and delay that by over 100 K. Each functional takes free Co(Me-amd)2 at its own lowest spin, with 1 unpaired electron in rev-vdW-DF2, but 3 in r²SCAN+rVV10. On the face they all began from rev-vdW-DF2's spin, so one that favours another may bind it too weakly, by up to several tenths of an eV. At 225 °C in r²SCAN+rVV10 the cycles don't settle, but swing, and their mean is given. Such swings need the model's uniform layer, and may not be real. Near or below the simulated amounts of C*, DFT's layers rebuild the face or react, so their saturation is unsure, and a real face may go on reacting.", "rev-vdW-DF2": 125.0, "r²SCAN+rVV10": 75.0, "optB88-vdW": 100.0, "RPBE": 0.0}, {"member": "NH3", "note": "With shared crowding, 25 K. The precursor's own deposition leaves 0 K of rev-vdW-DF2's window if its carbon can also become graphite with no barrier. At 375 °C rev-vdW-DF2 favours solid C after Co(Me-amd)2, by 0.80 eV an atom. The model keeps such atoms on top, for another dose to remove, so a real film may be less pure, or that solid. The precursor's carbon has no sink in the model's main runs, so any that stays shuts the face, and limits the growth by assumption. A lack of deposition by the precursor alone, or a window's upper end, is therefore no sign that it's stable. In the other limit, if its carbon can also become graphite with no barrier, which may be too easy, the precursor alone first goes on depositing at 250 °C in rev-vdW-DF2. Only bare C atoms and chains become graphite, so any other fragments can jam the face, and delay that by over 100 K. Each functional takes free Co(Me-amd)2 at its own lowest spin, with 1 unpaired electron in rev-vdW-DF2, but 3 in r²SCAN+rVV10. On the face they all began from rev-vdW-DF2's spin, so one that favours another may bind it too weakly, by up to several tenths of an eV. Near or below the simulated amounts of C*, DFT's layers rebuild the face or react, so their saturation is unsure, and a real face may go on reacting.", "rev-vdW-DF2": 75.0, "r²SCAN+rVV10": 75.0, "optB88-vdW": 75.0, "RPBE": 0.0}, {"member": "NH3 and then H2", "note": "With shared crowding, 125 K. The precursor's own deposition leaves 0 K of rev-vdW-DF2's window if its carbon can also become graphite with no barrier. At 350 °C rev-vdW-DF2 favours solid C after Co(Me-amd)2, by 0.81 eV an atom. The model keeps such atoms on top, for another dose to remove, so a real film may be less pure, or that solid. The precursor's carbon has no sink in the model's main runs, so any that stays shuts the face, and limits the growth by assumption. A lack of deposition by the precursor alone, or a window's upper end, is therefore no sign that it's stable. In the other limit, if its carbon can also become graphite with no barrier, which may be too easy, the precursor alone first goes on depositing at 250 °C in rev-vdW-DF2. Only bare C atoms and chains become graphite, so any other fragments can jam the face, and delay that by over 100 K. Each functional takes free Co(Me-amd)2 at its own lowest spin, with 1 unpaired electron in rev-vdW-DF2, but 3 in r²SCAN+rVV10. On the face they all began from rev-vdW-DF2's spin, so one that favours another may bind it too weakly, by up to several tenths of an eV. Near or below the simulated amounts of C*, DFT's layers rebuild the face or react, so their saturation is unsure, and a real face may go on reacting.", "rev-vdW-DF2": 150.0, "r²SCAN+rVV10": 150.0, "optB88-vdW": 175.0, "RPBE": 0.0}, {"member": "O2", "note": "With shared crowding, 0 K. The precursor's own deposition leaves 0 K of rev-vdW-DF2's window if its carbon can also become graphite with no barrier. At 350 °C rev-vdW-DF2 favours solid C after Co(Me-amd)2, by 0.81 eV an atom; and Co3O4 after O2, by 0.69 eV an atom. The model keeps such atoms on top, for another dose to remove, so a real film may be less pure, or that solid. With O2 or O3 alone, all 12 checked published processes of Co, Cu, Ni and W gave oxides, which can't grow in these cycles, so the growth of metallic Co is probably false. With no Hubbard U, rev-vdW-DF2 forms CoO from its elements with a static energy of -1.58 eV, 32% less in size than r²SCAN+rVV10's -2.33, so it may miss an oxide. The precursor's carbon has no sink in the model's main runs, so any that stays shuts the face, and limits the growth by assumption. A lack of deposition by the precursor alone, or a window's upper end, is therefore no sign that it's stable. In the other limit, if its carbon can also become graphite with no barrier, which may be too easy, the precursor alone first goes on depositing at 250 °C in rev-vdW-DF2. Only bare C atoms and chains become graphite, so any other fragments can jam the face, and delay that by over 100 K. CoO leaves as fast as its vapour pressure in the model allows at 650 °C in RPBE. That rate is an upper bound, and the pressure can be several powers of ten off, so any etching, onset or end of growth there is unsure. Each functional takes free Co(Me-amd)2 at its own lowest spin, with 1 unpaired electron in rev-vdW-DF2, but 3 in r²SCAN+rVV10. On the face they all began from rev-vdW-DF2's spin, so one that favours another may bind it too weakly, by up to several tenths of an eV. Near or below the simulated amounts of C*, DFT's layers rebuild the face or react, so their saturation is unsure, and a real face may go on reacting.", "rev-vdW-DF2": 125.0, "r²SCAN+rVV10": 50.0, "optB88-vdW": 75.0, "RPBE": 0.0}, {"member": "O2 and then CH3OH", "note": "With shared crowding, 0 K. The precursor's own deposition leaves 0 K of rev-vdW-DF2's window if its carbon can also become graphite with no barrier. At 350 °C rev-vdW-DF2 favours solid C after Co(Me-amd)2, by 0.82 eV an atom; and Co3O4 after O2, by 0.69 eV an atom; and C after CH3OH, by 0.50 eV an atom. The model keeps such atoms on top, for another dose to remove, so a real film may be less pure, or that solid. With no Hubbard U, rev-vdW-DF2 forms CoO from its elements with a static energy of -1.58 eV, 32% less in size than r²SCAN+rVV10's -2.33, so it may miss an oxide. The precursor's carbon has no sink in the model's main runs, so any that stays shuts the face, and limits the growth by assumption. A lack of deposition by the precursor alone, or a window's upper end, is therefore no sign that it's stable. In the other limit, if its carbon can also become graphite with no barrier, which may be too easy, the precursor alone first goes on depositing at 250 °C in rev-vdW-DF2. Only bare C atoms and chains become graphite, so any other fragments can jam the face, and delay that by over 100 K. CoO leaves as fast as its vapour pressure in the model allows at 650 °C in RPBE. That rate is an upper bound, and the pressure can be several powers of ten off, so any etching, onset or end of growth there is unsure. Each functional takes free Co(Me-amd)2 at its own lowest spin, with 1 unpaired electron in rev-vdW-DF2, but 3 in r²SCAN+rVV10. On the face they all began from rev-vdW-DF2's spin, so one that favours another may bind it too weakly, by up to several tenths of an eV. Near or below the simulated amounts of C*, DFT's layers rebuild the face or react, so their saturation is unsure, and a real face may go on reacting.", "rev-vdW-DF2": 150.0, "r²SCAN+rVV10": 100.0, "optB88-vdW": 125.0, "RPBE": 0.0}, {"member": "O2 and then H2", "note": "With shared crowding, 125 K. The precursor's own deposition leaves 0 K of rev-vdW-DF2's window if its carbon can also become graphite with no barrier. At 325 °C rev-vdW-DF2 favours solid C after Co(Me-amd)2, by 0.78 eV an atom; and Co3O4 after O2, by 0.71 eV an atom. The model keeps such atoms on top, for another dose to remove, so a real film may be less pure, or that solid. Its outcome depends on steps whose tops weren't found. With no Hubbard U, rev-vdW-DF2 forms CoO from its elements with a static energy of -1.58 eV, 32% less in size than r²SCAN+rVV10's -2.33, so it may miss an oxide. The precursor's carbon has no sink in the model's main runs, so any that stays shuts the face, and limits the growth by assumption. A lack of deposition by the precursor alone, or a window's upper end, is therefore no sign that it's stable. In the other limit, if its carbon can also become graphite with no barrier, which may be too easy, the precursor alone first goes on depositing at 250 °C in rev-vdW-DF2. Only bare C atoms and chains become graphite, so any other fragments can jam the face, and delay that by over 100 K. CoO leaves as fast as its vapour pressure in the model allows at 650 °C in RPBE. That rate is an upper bound, and the pressure can be several powers of ten off, so any etching, onset or end of growth there is unsure. Each functional takes free Co(Me-amd)2 at its own lowest spin, with 1 unpaired electron in rev-vdW-DF2, but 3 in r²SCAN+rVV10. On the face they all began from rev-vdW-DF2's spin, so one that favours another may bind it too weakly, by up to several tenths of an eV. Near or below the simulated amounts of C*, DFT's layers rebuild the face or react, so their saturation is unsure, and a real face may go on reacting.", "rev-vdW-DF2": 175.0, "r²SCAN+rVV10": 200.0, "optB88-vdW": 200.0, "RPBE": 0.0}, {"member": "O2 and then NH3", "note": "With shared crowding, 0 K. The precursor's own deposition leaves 0 K of rev-vdW-DF2's window if its carbon can also become graphite with no barrier. At 350 °C rev-vdW-DF2 favours solid C after Co(Me-amd)2, by 0.81 eV an atom; and Co3O4 after O2, by 0.69 eV an atom; and Co3O4 after NH3, by 0.47 eV an atom. The model keeps such atoms on top, for another dose to remove, so a real film may be less pure, or that solid. With no Hubbard U, rev-vdW-DF2 forms CoO from its elements with a static energy of -1.58 eV, 32% less in size than r²SCAN+rVV10's -2.33, so it may miss an oxide. The precursor's carbon has no sink in the model's main runs, so any that stays shuts the face, and limits the growth by assumption. A lack of deposition by the precursor alone, or a window's upper end, is therefore no sign that it's stable. In the other limit, if its carbon can also become graphite with no barrier, which may be too easy, the precursor alone first goes on depositing at 250 °C in rev-vdW-DF2. Only bare C atoms and chains become graphite, so any other fragments can jam the face, and delay that by over 100 K. CoO leaves as fast as its vapour pressure in the model allows at 650 °C in RPBE. That rate is an upper bound, and the pressure can be several powers of ten off, so any etching, onset or end of growth there is unsure. Each functional takes free Co(Me-amd)2 at its own lowest spin, with 1 unpaired electron in rev-vdW-DF2, but 3 in r²SCAN+rVV10. On the face they all began from rev-vdW-DF2's spin, so one that favours another may bind it too weakly, by up to several tenths of an eV. Near or below the simulated amounts of C* and CN*, DFT's layers rebuild the face or react, so their saturation is unsure, and a real face may go on reacting.", "rev-vdW-DF2": 125.0, "r²SCAN+rVV10": 50.0, "optB88-vdW": 75.0, "RPBE": 0.0}, {"member": "O3", "note": "With shared crowding, 0 K. The precursor's own deposition leaves 0 K of rev-vdW-DF2's window if its carbon can also become graphite with no barrier. At 350 °C rev-vdW-DF2 favours solid C after Co(Me-amd)2, by 0.81 eV an atom; and Co3O4 after O3, by 0.81 eV an atom. The model keeps such atoms on top, for another dose to remove, so a real film may be less pure, or that solid. With O2 or O3 alone, all 12 checked published processes of Co, Cu, Ni and W gave oxides, which can't grow in these cycles, so the growth of metallic Co is probably false. With no Hubbard U, rev-vdW-DF2 forms CoO from its elements with a static energy of -1.58 eV, 32% less in size than r²SCAN+rVV10's -2.33, so it may miss an oxide. The precursor's carbon has no sink in the model's main runs, so any that stays shuts the face, and limits the growth by assumption. A lack of deposition by the precursor alone, or a window's upper end, is therefore no sign that it's stable. In the other limit, if its carbon can also become graphite with no barrier, which may be too easy, the precursor alone first goes on depositing at 250 °C in rev-vdW-DF2. Only bare C atoms and chains become graphite, so any other fragments can jam the face, and delay that by over 100 K. CoO leaves as fast as its vapour pressure in the model allows at 650 °C in RPBE. That rate is an upper bound, and the pressure can be several powers of ten off, so any etching, onset or end of growth there is unsure. Each functional takes free Co(Me-amd)2 at its own lowest spin, with 1 unpaired electron in rev-vdW-DF2, but 3 in r²SCAN+rVV10. On the face they all began from rev-vdW-DF2's spin, so one that favours another may bind it too weakly, by up to several tenths of an eV. Near or below the simulated amounts of C*, DFT's layers rebuild the face or react, so their saturation is unsure, and a real face may go on reacting.", "rev-vdW-DF2": 125.0, "r²SCAN+rVV10": 50.0, "optB88-vdW": 75.0, "RPBE": 0.0}, {"member": "O3 and then H2", "note": "With shared crowding, 125 K. The precursor's own deposition leaves 0 K of rev-vdW-DF2's window if its carbon can also become graphite with no barrier. At 325 °C rev-vdW-DF2 favours solid C after Co(Me-amd)2, by 0.78 eV an atom; and Co3O4 after O3, by 0.82 eV an atom. The model keeps such atoms on top, for another dose to remove, so a real film may be less pure, or that solid. With no Hubbard U, rev-vdW-DF2 forms CoO from its elements with a static energy of -1.58 eV, 32% less in size than r²SCAN+rVV10's -2.33, so it may miss an oxide. The precursor's carbon has no sink in the model's main runs, so any that stays shuts the face, and limits the growth by assumption. A lack of deposition by the precursor alone, or a window's upper end, is therefore no sign that it's stable. In the other limit, if its carbon can also become graphite with no barrier, which may be too easy, the precursor alone first goes on depositing at 250 °C in rev-vdW-DF2. Only bare C atoms and chains become graphite, so any other fragments can jam the face, and delay that by over 100 K. CoO leaves as fast as its vapour pressure in the model allows at 650 °C in RPBE. That rate is an upper bound, and the pressure can be several powers of ten off, so any etching, onset or end of growth there is unsure. Each functional takes free Co(Me-amd)2 at its own lowest spin, with 1 unpaired electron in rev-vdW-DF2, but 3 in r²SCAN+rVV10. On the face they all began from rev-vdW-DF2's spin, so one that favours another may bind it too weakly, by up to several tenths of an eV. Near or below the simulated amounts of C*, DFT's layers rebuild the face or react, so their saturation is unsure, and a real face may go on reacting.", "rev-vdW-DF2": 175.0, "r²SCAN+rVV10": 200.0, "optB88-vdW": 225.0, "RPBE": 0.0}, {"member": "Si2H6", "note": "The precursor's carbon has no sink in the model's main runs, so any that stays shuts the face, and limits the growth by assumption. A lack of deposition by the precursor alone, or a window's upper end, is therefore no sign that it's stable. In the other limit, if its carbon can also become graphite with no barrier, which may be too easy, the precursor alone first goes on depositing at 250 °C in rev-vdW-DF2. Only bare C atoms and chains become graphite, so any other fragments can jam the face, and delay that by over 100 K. Each functional takes free Co(Me-amd)2 at its own lowest spin, with 1 unpaired electron in rev-vdW-DF2, but 3 in r²SCAN+rVV10. On the face they all began from rev-vdW-DF2's spin, so one that favours another may bind it too weakly, by up to several tenths of an eV. Near or below the simulated amounts of C*, DFT's layers rebuild the face or react, so their saturation is unsure, and a real face may go on reacting.", "rev-vdW-DF2": 0.0, "r²SCAN+rVV10": 0.0, "optB88-vdW": 0.0, "RPBE": 0.0}, {"member": "SiH(CH3)3", "note": "The precursor's carbon has no sink in the model's main runs, so any that stays shuts the face, and limits the growth by assumption. A lack of deposition by the precursor alone, or a window's upper end, is therefore no sign that it's stable. In the other limit, if its carbon can also become graphite with no barrier, which may be too easy, the precursor alone first goes on depositing at 250 °C in rev-vdW-DF2. Only bare C atoms and chains become graphite, so any other fragments can jam the face, and delay that by over 100 K. Each functional takes free Co(Me-amd)2 at its own lowest spin, with 1 unpaired electron in rev-vdW-DF2, but 3 in r²SCAN+rVV10. On the face they all began from rev-vdW-DF2's spin, so one that favours another may bind it too weakly, by up to several tenths of an eV. Near or below the simulated amounts of C*, DFT's layers rebuild the face or react, so their saturation is unsure, and a real face may go on reacting.", "rev-vdW-DF2": 0.0, "r²SCAN+rVV10": 0.0, "optB88-vdW": 0.0, "RPBE": 0.0}, {"member": "SiH4", "note": "The precursor's carbon has no sink in the model's main runs, so any that stays shuts the face, and limits the growth by assumption. A lack of deposition by the precursor alone, or a window's upper end, is therefore no sign that it's stable. In the other limit, if its carbon can also become graphite with no barrier, which may be too easy, the precursor alone first goes on depositing at 250 °C in rev-vdW-DF2. Only bare C atoms and chains become graphite, so any other fragments can jam the face, and delay that by over 100 K. Each functional takes free Co(Me-amd)2 at its own lowest spin, with 1 unpaired electron in rev-vdW-DF2, but 3 in r²SCAN+rVV10. On the face they all began from rev-vdW-DF2's spin, so one that favours another may bind it too weakly, by up to several tenths of an eV. Near or below the simulated amounts of C*, DFT's layers rebuild the face or react, so their saturation is unsure, and a real face may go on reacting.", "rev-vdW-DF2": 0.0, "r²SCAN+rVV10": 0.0, "optB88-vdW": 0.0, "RPBE": 0.0}, {"member": "Zn(C2H5)2", "note": "The precursor's carbon has no sink in the model's main runs, so any that stays shuts the face, and limits the growth by assumption. A lack of deposition by the precursor alone, or a window's upper end, is therefore no sign that it's stable. In the other limit, if its carbon can also become graphite with no barrier, which may be too easy, the precursor alone first goes on depositing at 250 °C in rev-vdW-DF2. Only bare C atoms and chains become graphite, so any other fragments can jam the face, and delay that by over 100 K. In rev-vdW-DF2 the equations couldn't be integrated at some temperatures up to 400 °C, which count as giving no growth. Zn leaves as fast as its vapour pressure in the model allows at 50 to 125 °C in rev-vdW-DF2; 200 to 650 °C in r²SCAN+rVV10; 50 to 125 °C in optB88-vdW. That rate is an upper bound, and the pressure can be several powers of ten off, so any etching, onset or end of growth there is unsure. Each functional takes free Co(Me-amd)2 at its own lowest spin, with 1 unpaired electron in rev-vdW-DF2, but 3 in r²SCAN+rVV10. On the face they all began from rev-vdW-DF2's spin, so one that favours another may bind it too weakly, by up to several tenths of an eV. Near or below the simulated amounts of C*, DFT's layers rebuild the face or react, so their saturation is unsure, and a real face may go on reacting.", "rev-vdW-DF2": 0.0, "r²SCAN+rVV10": 0.0, "optB88-vdW": 0.0, "RPBE": 0.0}, {"member": "chd", "note": "The precursor's carbon has no sink in the model's main runs, so any that stays shuts the face, and limits the growth by assumption. A lack of deposition by the precursor alone, or a window's upper end, is therefore no sign that it's stable. In the other limit, if its carbon can also become graphite with no barrier, which may be too easy, the precursor alone first goes on depositing at 250 °C in rev-vdW-DF2. Only bare C atoms and chains become graphite, so any other fragments can jam the face, and delay that by over 100 K. Each functional takes free Co(Me-amd)2 at its own lowest spin, with 1 unpaired electron in rev-vdW-DF2, but 3 in r²SCAN+rVV10. On the face they all began from rev-vdW-DF2's spin, so one that favours another may bind it too weakly, by up to several tenths of an eV. Near or below the simulated amounts of C*, DFT's layers rebuild the face or react, so their saturation is unsure, and a real face may go on reacting.", "rev-vdW-DF2": 0.0, "r²SCAN+rVV10": 25.0, "optB88-vdW": 0.0, "RPBE": 0.0}], "agreement": {"margin": 25.0, "all methods but RPBE": {"on_each_member's_sign": {"agree": 14, "disagree": 0, "too_close_to_tell": 15}, "on_each_pair's_order": {"agree": 218, "disagree": 0, "too_close_to_tell": 188}}, "all methods": {"on_each_member's_sign": {"agree": 0, "disagree": 0, "too_close_to_tell": 29}, "on_each_pair's_order": {"agree": 0, "disagree": 0, "too_close_to_tell": 406}}, "r²SCAN+rVV10 against rev-vdW-DF2": {"on_each_member's_sign": {"agree": 14, "disagree": 0, "too_close_to_tell": 15}, "on_each_pair's_order": {"agree": 220, "disagree": 0, "too_close_to_tell": 186}, "mean_difference": -16.4, "mean_absolute_difference_as_percent_of_the_mean_size": 35.1, "mean_absolute_difference_in_changes_between_members_as_percent_of_their_mean_size": 49.7}, "optB88-vdW against rev-vdW-DF2": {"on_each_member's_sign": {"agree": 15, "disagree": 0, "too_close_to_tell": 14}, "on_each_pair's_order": {"agree": 238, "disagree": 0, "too_close_to_tell": 168}, "mean_difference": -7.76, "mean_absolute_difference_as_percent_of_the_mean_size": 22.1, "mean_absolute_difference_in_changes_between_members_as_percent_of_their_mean_size": 32.2}, "RPBE against rev-vdW-DF2": {"on_each_member's_sign": {"agree": 0, "disagree": 0, "too_close_to_tell": 29}, "on_each_pair's_order": {"agree": 0, "disagree": 0, "too_close_to_tell": 406}, "mean_difference": -66.4, "mean_absolute_difference_as_percent_of_the_mean_size": 100.0, "mean_absolute_difference_in_changes_between_members_as_percent_of_their_mean_size": 100.0}}}]}